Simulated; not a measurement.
{"formula": "Sm2FeN3", "space_group": "Immm", "property": "effective masses", "method": {"name": "r²SCAN without spin–orbit coupling or phonons, as the bare bands' conductivity masses, averaged over each edge's carriers at 300 K", "program": "Our DFT code and BoltzTraP2 26.3.1", "known_error": "We have no test on magnets, whose masses depend strongly on the functional."}, "notes": ["A carrier's mass is the harmonic mean over directions.", "The distance to the next band is the least at one k-point, among the states within 0.1 eV of the edge.", "The masses are averaged over magnetic domains.", "Real 4f levels, which are left out, can lie within the gap, and then take the place of a band edge.", "The moments are held in their order, which a real crystal may have lost at 300 K. Another order, even of nearly the same energy, can halve or double a heavy mass.", "The remaining notes are on the crystal's structure and ground state.", "Sm is calculated as trivalent, with its 4f electrons held in the core, so their moment and levels are left out. Its PAW file is pslibrary's, regenerated with an added f projector that was set by agreement with VASP.", "Sm's empty 4f level may really lie below the conduction band, and narrow the gap.", "r²SCAN can choose the wrong magnetic order, or give one to a crystal that really has none."], "caution": "Some of these results are doubtful; see the notes after them.", "structure": {"cell": {"a": 3.505, "b": 3.713, "c": 12.427}, "sites": [["Sm", "4i", 0, 0, 0.3517], ["Fe", "2a", 0, 0, 0], ["N", "2d", 0.5, 0, 0.5], ["N", "4i", 0, 0, 0.1588]], "relaxed_in": "r²SCAN", "starting_structure": "a guess, made by putting other elements into another crystal's structure, and relaxing or resizing it with learned potentials"}, "values": {"electron_mass_mₑ": 0.43, "electron_masses_by_direction_mₑ": {"along a": 0.24, "along c": 0.51, "along b": 1.2}, "electron_density_of_states_mass_mₑ": 1.2, "effective_density_of_conduction_states_at_300_K_per_cm3": 3.2e+19, "distance_to_the_next_conduction_band_of_its_spin_eV": 0.03, "hole_mass_mₑ": 0.77, "hole_masses_by_direction_mₑ": {"along b": 0.52, "along a": 0.79, "along c": 1.4}, "hole_density_of_states_mass_mₑ": 1.2, "effective_density_of_valence_states_at_300_K_per_cm3": 3.3e+19, "distance_to_the_next_valence_band_of_its_spin_eV": 0.05}, "ground_state": {"method": "r²SCAN", "program": "our DFT code", "energy_above_hull_meV_per_atom": 0, "magnetic_order_without_4f_moments": "antiferromagnetic"}, "notes_on_the_results": {"notes": ["HSE06 puts a band edge in another valley, so the masses may differ from these.", "The magnetic cell is twice as large as the crystal's primitive cell. That folds the bands, so the next band can be the same one, brought from another wavevector.", "The remaining notes are on the crystal's structure and ground state.", "Without a U, the gap in r²SCAN of a compound with moments on an open d shell can be several times too narrow."]}, "run_times": {"this_property": ["Our DFT code, r²SCAN single point with band energies, 6 runs (12 atoms, 288 k-points, spin-polarised): from 12 s (bands at 103 k-points) to 93 s (bands at 280 k-points) on 16 vCPUs (Intel Xeon), summing to 3.8 min.", "BoltzTraP2, band interpolation and Boltzmann transport (12 atoms, 12 bands, 603 irreducible k-points): 14 s on 4 vCPUs (AMD EPYC).", "Together these used 61 vCPU-minutes."]}}